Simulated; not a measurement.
{"material": "P3₁21 Te(10-10) on Pnma Sn₂S₃(001)", "family": "junctions of semiconductors and insulators", "design": {"substrate": "Sn2S3", "film": "Te", "fit": 1}, "method": "One abrupt interface between two stoichiometric slabs in vacuum, at 0 K, with the film strained to the substrate. Indices are on the axes of each space group's standard setting. Each crystal was relaxed beforehand in r²SCAN+rVV10 in VASP. The learned potential PET-MAD ranked its faces and endings, and with D3 chose the arrangement, and but for magnetic metals and some other magnets set the film's thinning and inner displacements and each slab's far face, which DFT holds as they are. r²SCAN+rVV10 in our DFT code (PAW, 480 eV, dipole correction) relaxed up to 6 Å on each side of the interface, and the same atoms of each slab alone, for up to three pairs of endings. The values are those of the pair with the highest work of separation less the cost of its two cuts, which is the potential's less what the bare slabs gain in DFT. Band edges are those of the unstrained bulk crystals in HSE06, plus any spin–orbit shift from r²SCAN in VASP, lined up by the atoms' potentials in each slab's middle, and followed to the interface along any field there.", "check_against_measurements": {"summary": "The valence offsets were compared with published measurements on 103 pairs, whatever face was measured, and the conduction offsets on 40, many of them derived from measured gaps. They were 0.91 and 0.93 eV off (root mean square). Half of the valence offsets were within 0.38 eV, but 19 missed by over 1 eV, and the worst by 3.9 eV. Sorted afterwards, those with a face that is said to be made neutral by a partly filled plane, or with a warning of a field, did no better than predicting no change, and those with a gap of over 6 eV were about 1.2 eV off. The work and the dipole are unchecked. About a fifth of the library was added after this comparison: most of its magnets, ordered alloys and semimetals, every crystal of over 24 atoms, and those with Pr, Nd or a noble gas.", "properties": {"valence offset": {"bar": "missed, with a mean error in a change of 0.92 eV, against a bar of 0.35 and 1.76 for predicting no change", "least_change_taken_as_resolved": "0.95 eV"}, "conduction offset": {"bar": "missed, with a mean error in a change of 0.70 eV, against a bar of 0.35 and 1.42 for predicting no change", "least_change_taken_as_resolved": "0.95 eV"}}}, "warnings": ["Nothing tests how far the two crystals would react in time, or whether this interface could be grown. Other faces, endings or oxygen contents can give very different values."], "substrate": {"formula": "Sn2S3", "space_group": "Pnma", "lattice_lengths_A": [8.954, 3.755, 14.103], "face": "(001)", "cells_in_the_ending": 1, "outer_planes_before_relaxing": "S, Sn at 0.6 Å, S at 1.5 Å, Sn at 2.3 Å", "on_the_relaxed_bare_face": "each element's outermost atom lies at a depth of 0.0 Å for S and 0.7 Å for Sn", "hse06_gap_eV": 1.22, "r2scan_rvv10_gap_without_spin_orbit_coupling_eV": 0.81, "spin_orbit_coupling_included": true, "bare_ionisation_energy_eV": 5.61, "bare_electron_affinity_eV": 4.39}, "film": {"formula": "Te", "space_group": "P3_121", "lattice_lengths_A": [4.467, 4.467, 5.95], "face": "(10-10)", "cells_in_the_ending": 1, "outer_planes_before_relaxing": "Te, Te at 1.0 Å, Te at 2.1 Å", "note": "The lattice lengths are the unstrained crystal's, and the bare levels the strained film's.", "hse06_gap_eV": 0.41, "r2scan_rvv10_gap_without_spin_orbit_coupling_eV": 0.34, "spin_orbit_coupling_included": true, "bare_ionisation_energy_eV": 4.6, "bare_electron_affinity_eV": 4.18}, "fit": "5 cells of Te(10-10) on 4 of Sn₂S₃(001), with [1-21-3] along [010], in 134.5 Å² and 250 atoms; the film is strained by +4.9% and −3.5% in the plane and +0.8% along its normal", "values": {"valence_offset_eV": 0.87, "conduction_offset_eV": 0.06, "work_of_separation_J_per_m2": 0.21, "shortest_distance_across_A": 3.21, "interface_dipole_eV": -0.14, "alignment": "between types I and II, as the two conduction edges are nearly level"}, "standard_errors": {}, "definitions": {"valence_offset_eV": "The film's valence edge less the substrate's.", "conduction_offset_eV": "The film's conduction edge less the substrate's.", "work_of_separation_J_per_m2": "The energy to part the interface into two relaxed slabs, with the film still strained.", "shortest_distance_across_A": "The shortest distance between an atom of the substrate and one of the film.", "interface_dipole_eV": "How far joining raises the film's levels against the substrate's, from where a common vacuum level puts them."}, "search": ["the learned potential PET-MAD, with D3's dispersion, relaxed 32 placings, and has a work of separation of 0.24 J/m² for this one", "Sn₂S₃ ends, before relaxing and in one cell of its face, in S, Sn at 0.6 Å, S at 1.5 Å, Sn at 2.3 Å", "Te ends, before relaxing and in one cell of its face, in Te, Te at 1.0 Å, Te at 2.1 Å", "Te is chiral, and the search may have laid it in either hand"], "other_endings": [], "bonding": "shortest distance across 3.21 Å (Te–S, the film's atom first); contacts within 1.17 times their covalent radii and 0.7 Å of both atoms' shortest: none", "structure": {"cell_A": [[7.51, 0.0, 0.0], [0.0, 17.909, 0.0], [0.0, 0.0, 64.8]], "symbols": "S Sn S Sn S S Sn S Sn S S Sn S Sn S S Sn S Sn S S Sn S Sn S S Sn S Sn S S Sn S Sn S S Sn S Sn S S Sn S Sn S S Sn S Sn S S Sn S Sn S S Sn S Sn S S Sn S Sn S S Sn S Sn S S Sn S Sn S S Sn S Sn S S Sn S Sn S S Sn S Sn S S Sn S Sn S S Sn S Sn S S Sn S Sn S S Sn S Sn S S Sn S Sn S S Sn S Sn S S Sn S Sn S S Sn S Sn S S Sn S Sn S S Sn S Sn S S Sn S Sn S S Sn S Sn S S Sn S Sn S S Sn S Sn S Te Te Te Te Te Te Te Te Te Te Te Te Te Te Te Te Te Te Te Te Te Te Te Te Te Te Te Te Te Te Te Te Te Te Te Te Te Te Te Te Te Te Te Te Te Te Te Te Te Te Te Te Te Te Te Te Te Te Te Te Te Te Te Te Te Te Te Te Te Te Te Te Te Te Te Te Te Te Te Te Te Te Te Te Te Te Te Te Te Te", "substrate_atoms": 160, "positions_from_the_learned_potential_A": [[2.81, 7.04, 6.81], [0.94, 8.74, 7.52], [0.93, 4.22, 8.27], [2.81, 5.85, 9.01], [2.81, 1.44, 9.79], [0.94, 7.45, 9.81], [0.94, 3.03, 10.54], [2.82, 4.66, 11.3], [2.82, 0.17, 12.18], [0.94, 1.92, 12.8], [0.94, 6.39, 13.87], [2.82, 4.65, 14.49], [2.82, 0.18, 15.36], [0.94, 7.49, 16.13], [0.94, 3.02, 16.81], [2.82, 5.93, 16.92], [2.82, 1.46, 17.59], [0.94, 8.78, 18.36], [0.94, 4.31, 19.23], [2.82, 2.56, 19.85], [2.82, 7.04, 20.92], [0.94, 8.78, 21.54], [0.94, 4.3, 22.41], [2.82, 5.94, 23.18], [2.82, 1.45, 23.86], [0.94, 7.5, 23.97], [0.94, 3.01, 24.64], [2.82, 4.65, 25.41], [2.82, 0.17, 26.29], [0.94, 1.92, 26.9], [0.94, 6.39, 27.97], [2.82, 4.65, 28.59], [2.83, 0.17, 29.48], [0.93, 7.51, 30.22], [0.97, 2.99, 30.91], [2.81, 5.93, 30.99], [2.85, 1.4, 31.74], [0.9, 8.69, 32.49], [0.99, 4.37, 33.16], [2.9, 2.69, 33.9], [2.81, 16.0, 6.81], [0.94, 17.69, 7.52], [0.93, 13.17, 8.27], [2.81, 14.8, 9.01], [2.81, 10.4, 9.79], [0.94, 16.4, 9.81], [0.94, 11.98, 10.54], [2.82, 13.62, 11.3], [2.82, 9.12, 12.18], [0.94, 10.87, 12.8], [0.94, 15.35, 13.87], [2.82, 13.6, 14.49], [2.82, 9.13, 15.36], [0.94, 16.44, 16.13], [0.94, 11.98, 16.81], [2.82, 14.89, 16.92], [2.82, 10.42, 17.59], [0.94, 17.73, 18.36], [0.94, 13.26, 19.23], [2.82, 11.51, 19.85], [2.82, 15.99, 20.92], [0.94, 17.74, 21.54], [0.94, 13.25, 22.41], [2.82, 14.9, 23.18], [2.82, 10.41, 23.86], [0.94, 16.45, 23.97], [0.94, 11.97, 24.64], [2.82, 13.61, 25.41], [2.82, 9.12, 26.29], [0.94, 10.87, 26.9], [0.94, 15.35, 27.97], [2.82, 13.6, 28.59], [2.8, 9.13, 29.47], [0.94, 16.46, 30.25], [0.9, 11.93, 30.93], [2.81, 14.88, 31.01], [2.79, 10.31, 31.73], [0.95, 17.69, 32.52], [0.92, 13.24, 33.22], [2.77, 11.49, 33.91], [6.57, 7.04, 6.81], [4.69, 8.74, 7.52], [4.69, 4.22, 8.27], [6.57, 5.85, 9.01], [6.57, 1.44, 9.79], [4.69, 7.45, 9.81], [4.69, 3.03, 10.54], [6.57, 4.66, 11.3], [6.57, 0.17, 12.18], [4.69, 1.92, 12.8], [4.69, 6.39, 13.87], [6.57, 4.65, 14.49], [6.57, 0.18, 15.36], [4.69, 7.49, 16.13], [4.69, 3.02, 16.81], [6.57, 5.93, 16.92], [6.57, 1.46, 17.59], [4.69, 8.78, 18.36], [4.69, 4.31, 19.23], [6.57, 2.56, 19.85], [6.57, 7.04, 20.92], [4.69, 8.78, 21.54], [4.69, 4.3, 22.41], [6.57, 5.94, 23.18], [6.57, 1.45, 23.86], [4.69, 7.5, 23.97], [4.69, 3.01, 24.64], [6.57, 4.65, 25.41], [6.57, 0.17, 26.29], [4.69, 1.92, 26.9], [4.69, 6.39, 27.97], [6.57, 4.65, 28.59], [6.59, 0.18, 29.47], [4.69, 7.51, 30.23], [4.73, 2.96, 30.87], [6.58, 5.92, 30.99], [6.6, 1.39, 31.73], [4.68, 8.69, 32.5], [4.74, 4.4, 33.1], [6.59, 2.69, 33.89], [6.57, 16.0, 6.81], [4.69, 17.69, 7.52], [4.69, 13.17, 8.27], [6.57, 14.8, 9.01], [6.57, 10.4, 9.79], [4.69, 16.4, 9.81], [4.69, 11.98, 10.54], [6.57, 13.62, 11.3], [6.57, 9.12, 12.18], [4.69, 10.87, 12.8], [4.69, 15.35, 13.87], [6.57, 13.6, 14.49], [6.57, 9.13, 15.36], [4.69, 16.44, 16.13], [4.69, 11.98, 16.81], [6.57, 14.89, 16.92], [6.57, 10.42, 17.59], [4.69, 17.73, 18.36], [4.69, 13.26, 19.23], [6.57, 11.51, 19.85], [6.57, 15.99, 20.92], [4.69, 17.74, 21.54], [4.69, 13.25, 22.41], [6.57, 14.9, 23.18], [6.57, 10.41, 23.86], [4.69, 16.45, 23.97], [4.69, 11.97, 24.64], [6.57, 13.61, 25.41], [6.57, 9.12, 26.29], [4.69, 10.87, 26.9], [4.69, 15.35, 27.97], [6.57, 13.6, 28.59], [6.56, 9.14, 29.46], [4.7, 16.46, 30.24], [4.66, 11.92, 30.92], [6.56, 14.88, 31.02], [6.54, 10.33, 31.73], [4.71, 17.69, 32.51], [4.61, 13.25, 33.19], [6.5, 11.59, 33.92], [6.06, 14.31, 57.99], [6.49, 11.74, 57.08], [1.56, 11.91, 55.94], [4.54, 12.44, 54.07], [0.32, 13.4, 53.04], [7.48, 10.02, 52.02], [6.0, 14.21, 50.21], [6.33, 11.61, 49.14], [1.47, 11.81, 48.12], [4.5, 12.42, 46.31], [0.32, 13.4, 45.24], [7.48, 10.02, 44.22], [6.0, 14.21, 42.41], [6.33, 11.61, 41.35], [1.45, 11.73, 40.31], [4.54, 12.33, 38.5], [0.33, 13.39, 37.29], [7.44, 9.8, 36.35], [1.55, 17.89, 57.99], [1.98, 15.32, 57.08], [4.57, 15.49, 55.94], [0.03, 16.03, 54.07], [3.33, 16.99, 53.04], [2.97, 13.6, 52.02], [1.49, 17.8, 50.21], [1.82, 15.19, 49.14], [4.48, 15.39, 48.12], [7.5, 16.0, 46.31], [3.33, 16.99, 45.24], [2.97, 13.6, 44.22], [1.49, 17.8, 42.41], [1.82, 15.19, 41.35], [4.45, 15.37, 40.33], [7.36, 15.98, 38.38], [3.14, 16.89, 37.38], [3.0, 13.67, 36.55], [0.05, 7.14, 57.99], [0.48, 4.58, 57.08], [3.06, 4.75, 55.94], [6.04, 5.28, 54.07], [1.82, 6.24, 53.04], [1.47, 2.86, 52.02], [7.5, 7.05, 50.21], [0.32, 4.45, 49.14], [2.97, 4.65, 48.12], [6.0, 5.26, 46.31], [1.82, 6.24, 45.24], [1.47, 2.86, 44.22], [7.5, 7.05, 42.41], [0.32, 4.45, 41.35], [2.95, 4.65, 40.34], [5.87, 5.12, 38.48], [1.69, 6.0, 37.26], [0.97, 2.32, 36.44], [4.56, 3.56, 57.99], [4.98, 1.0, 57.08], [0.06, 1.16, 55.94], [3.03, 1.7, 54.07], [6.33, 2.66, 53.04], [5.98, 17.18, 52.02], [4.5, 3.47, 50.21], [4.83, 0.87, 49.14], [7.48, 1.07, 48.12], [3.0, 1.68, 46.31], [6.33, 2.66, 45.24], [5.98, 17.18, 44.22], [4.5, 3.47, 42.41], [4.83, 0.87, 41.35], [7.46, 1.05, 40.32], [2.71, 1.58, 38.48], [5.98, 2.43, 37.61], [5.71, 17.03, 36.35], [3.05, 10.73, 57.99], [3.48, 8.16, 57.08], [6.07, 8.33, 55.94], [1.53, 8.86, 54.07], [4.83, 9.82, 53.04], [4.48, 6.44, 52.02], [3.0, 10.63, 50.21], [3.33, 8.03, 49.14], [5.98, 8.23, 48.12], [1.49, 8.84, 46.31], [4.83, 9.82, 45.24], [4.48, 6.44, 44.22], [3.0, 10.63, 42.41], [3.33, 8.03, 41.35], [5.95, 8.21, 40.33], [1.39, 8.59, 38.38], [4.84, 9.77, 37.29], [4.31, 6.14, 36.36]], "relaxed_positions_A": [[2.81, 7.04, 6.81], [0.94, 8.74, 7.52], [0.93, 4.22, 8.27], [2.81, 5.85, 9.01], [2.81, 1.44, 9.79], [0.94, 7.45, 9.81], [0.94, 3.03, 10.54], [2.82, 4.66, 11.3], [2.82, 0.17, 12.18], [0.94, 1.92, 12.8], [0.94, 6.39, 13.87], [2.82, 4.65, 14.49], [2.82, 0.18, 15.36], [0.94, 7.49, 16.13], [0.94, 3.02, 16.81], [2.82, 5.93, 16.92], [2.82, 1.46, 17.59], [0.94, 8.78, 18.36], [0.94, 4.31, 19.23], [2.82, 2.56, 19.85], [2.82, 7.04, 20.92], [0.94, 8.78, 21.54], [0.94, 4.3, 22.41], [2.82, 5.94, 23.18], [2.82, 1.45, 23.86], [0.94, 7.5, 23.97], [0.94, 3.01, 24.64], [2.82, 4.65, 25.41], [2.82, 0.17, 26.29], [0.94, 1.92, 26.9], [0.94, 6.39, 27.97], [2.82, 4.65, 28.59], [2.82, 0.17, 29.46], [0.93, 7.5, 30.22], [0.97, 3.0, 30.91], [2.81, 5.92, 31.0], [2.84, 1.41, 31.71], [0.9, 8.69, 32.49], [0.98, 4.33, 33.21], [2.9, 2.66, 33.89], [2.81, 16.0, 6.81], [0.94, 17.69, 7.52], [0.93, 13.17, 8.27], [2.81, 14.8, 9.01], [2.81, 10.4, 9.79], [0.94, 16.4, 9.81], [0.94, 11.98, 10.54], [2.82, 13.62, 11.3], [2.82, 9.12, 12.18], [0.94, 10.87, 12.8], [0.94, 15.35, 13.87], [2.82, 13.6, 14.49], [2.82, 9.13, 15.36], [0.94, 16.44, 16.13], [0.94, 11.98, 16.81], [2.82, 14.89, 16.92], [2.82, 10.42, 17.59], [0.94, 17.73, 18.36], [0.94, 13.26, 19.23], [2.82, 11.51, 19.85], [2.82, 15.99, 20.92], [0.94, 17.74, 21.54], [0.94, 13.25, 22.41], [2.82, 14.9, 23.18], [2.82, 10.41, 23.86], [0.94, 16.45, 23.97], [0.94, 11.97, 24.64], [2.82, 13.61, 25.41], [2.82, 9.12, 26.29], [0.94, 10.87, 26.9], [0.94, 15.35, 27.97], [2.82, 13.6, 28.59], [2.81, 9.13, 29.46], [0.94, 16.45, 30.24], [0.91, 11.93, 30.95], [2.81, 14.88, 31.01], [2.79, 10.32, 31.74], [0.95, 17.7, 32.49], [0.93, 13.22, 33.28], [2.78, 11.45, 33.95], [6.57, 7.04, 6.81], [4.69, 8.74, 7.52], [4.69, 4.22, 8.27], [6.57, 5.85, 9.01], [6.57, 1.44, 9.79], [4.69, 7.45, 9.81], [4.69, 3.03, 10.54], [6.57, 4.66, 11.3], [6.57, 0.17, 12.18], [4.69, 1.92, 12.8], [4.69, 6.39, 13.87], [6.57, 4.65, 14.49], [6.57, 0.18, 15.36], [4.69, 7.49, 16.13], [4.69, 3.02, 16.81], [6.57, 5.93, 16.92], [6.57, 1.46, 17.59], [4.69, 8.78, 18.36], [4.69, 4.31, 19.23], [6.57, 2.56, 19.85], [6.57, 7.04, 20.92], [4.69, 8.78, 21.54], [4.69, 4.3, 22.41], [6.57, 5.94, 23.18], [6.57, 1.45, 23.86], [4.69, 7.5, 23.97], [4.69, 3.01, 24.64], [6.57, 4.65, 25.41], [6.57, 0.17, 26.29], [4.69, 1.92, 26.9], [4.69, 6.39, 27.97], [6.57, 4.65, 28.59], [6.58, 0.17, 29.46], [4.69, 7.5, 30.23], [4.72, 2.97, 30.86], [6.58, 5.91, 30.99], [6.59, 1.41, 31.71], [4.69, 8.69, 32.49], [4.73, 4.38, 33.15], [6.58, 2.65, 33.9], [6.57, 16.0, 6.81], [4.69, 17.69, 7.52], [4.69, 13.17, 8.27], [6.57, 14.8, 9.01], [6.57, 10.4, 9.79], [4.69, 16.4, 9.81], [4.69, 11.98, 10.54], [6.57, 13.62, 11.3], [6.57, 9.12, 12.18], [4.69, 10.87, 12.8], [4.69, 15.35, 13.87], [6.57, 13.6, 14.49], [6.57, 9.13, 15.36], [4.69, 16.44, 16.13], [4.69, 11.98, 16.81], [6.57, 14.89, 16.92], [6.57, 10.42, 17.59], [4.69, 17.73, 18.36], [4.69, 13.26, 19.23], [6.57, 11.51, 19.85], [6.57, 15.99, 20.92], [4.69, 17.74, 21.54], [4.69, 13.25, 22.41], [6.57, 14.9, 23.18], [6.57, 10.41, 23.86], [4.69, 16.45, 23.97], [4.69, 11.97, 24.64], [6.57, 13.61, 25.41], [6.57, 9.12, 26.29], [4.69, 10.87, 26.9], [4.69, 15.35, 27.97], [6.57, 13.6, 28.59], [6.56, 9.14, 29.46], [4.7, 16.45, 30.24], [4.67, 11.93, 30.93], [6.57, 14.87, 31.02], [6.55, 10.34, 31.74], [4.71, 17.69, 32.49], [4.6, 13.23, 33.25], [6.51, 11.58, 33.94], [6.06, 14.26, 57.95], [6.48, 11.69, 57.03], [1.56, 11.86, 55.89], [4.54, 12.39, 54.02], [0.32, 13.35, 52.99], [7.48, 9.97, 51.97], [6.0, 14.16, 50.16], [6.33, 11.56, 49.09], [1.47, 11.76, 48.07], [4.5, 12.37, 46.26], [0.32, 13.35, 45.2], [7.48, 9.97, 44.18], [6.0, 14.16, 42.36], [6.33, 11.56, 41.3], [1.46, 11.71, 40.28], [4.54, 12.33, 38.5], [0.27, 13.32, 37.36], [7.43, 9.78, 36.42], [1.55, 17.84, 57.95], [1.98, 15.27, 57.03], [4.57, 15.44, 55.89], [0.03, 15.97, 54.02], [3.32, 16.93, 52.99], [2.97, 13.55, 51.97], [1.49, 17.74, 50.16], [1.82, 15.14, 49.09], [4.47, 15.34, 48.07], [7.5, 15.95, 46.26], [3.32, 16.93, 45.2], [2.97, 13.55, 44.18], [1.49, 17.74, 42.36], [1.82, 15.14, 41.3], [4.46, 15.34, 40.3], [7.37, 15.94, 38.42], [3.13, 16.88, 37.48], [2.95, 13.65, 36.58], [0.05, 7.09, 57.95], [0.48, 4.53, 57.03], [3.06, 4.69, 55.89], [6.04, 5.23, 54.02], [1.82, 6.19, 52.99], [1.47, 2.8, 51.97], [7.5, 7.0, 50.16], [0.32, 4.4, 49.09], [2.97, 4.6, 48.07], [6.0, 5.21, 46.26], [1.82, 6.19, 45.2], [1.47, 2.8, 44.18], [7.5, 7.0, 42.36], [0.32, 4.4, 41.3], [2.96, 4.61, 40.31], [5.88, 5.15, 38.48], [1.66, 6.0, 37.35], [1.04, 2.36, 36.54], [4.56, 3.51, 57.95], [4.98, 0.94, 57.03], [0.06, 1.11, 55.89], [3.03, 1.65, 54.02], [6.33, 2.61, 52.99], [5.98, 17.13, 51.97], [4.5, 3.42, 50.16], [4.83, 0.81, 49.09], [7.48, 1.01, 48.07], [3.0, 1.62, 46.26], [6.33, 2.61, 45.2], [5.98, 17.13, 44.18], [4.5, 3.42, 42.36], [4.83, 0.81, 41.3], [7.47, 1.01, 40.3], [2.8, 1.6, 38.55], [5.99, 2.45, 37.64], [5.73, 17.0, 36.44], [3.05, 10.67, 57.95], [3.48, 8.11, 57.03], [6.07, 8.28, 55.89], [1.53, 8.81, 54.02], [4.83, 9.77, 52.99], [4.47, 6.39, 51.97], [3.0, 10.58, 50.16], [3.32, 7.98, 49.09], [5.98, 8.18, 48.07], [1.49, 8.79, 46.26], [4.83, 9.77, 45.2], [4.47, 6.39, 44.18], [3.0, 10.58, 42.36], [3.32, 7.98, 41.3], [5.97, 8.18, 40.29], [1.41, 8.6, 38.45], [4.81, 9.75, 37.35], [4.28, 6.13, 36.4]], "largest_force_eV_per_A": 0.027}, "run_times": ["structure search with the learned potential PET-MAD and D3 (250 atoms): 532 s on 16 vCPUs (AMD EPYC).", "r²SCAN+rVV10 potentials and edges of a bulk crystal in our DFT code, 2 runs (3 to 20 atoms): 4 to 20 s each on 16 vCPUs (AMD EPYC).", "HSE06 band edges of a bulk crystal in our DFT code (20 atoms): 7 s on 60 vCPUs (AMD EPYC).", "HSE06 band edges of a bulk crystal in our DFT code (3 atoms): 7 s on 16 vCPUs (AMD EPYC).", "r²SCAN+rVV10 relaxation of a slab in our DFT code, 3 runs (90 to 250 atoms): 221 to 3,249 s each on 16 vCPUs (Intel Xeon).", "r²SCAN+rVV10 single point of a slab in our DFT code (250 atoms): 817 s on 60 vCPUs (Intel Xeon).", "r²SCAN+rVV10 single point of a slab in our DFT code, 2 runs (90 to 160 atoms): 90 to 299 s each on 16 vCPUs (AMD EPYC, Intel Xeon)."]}